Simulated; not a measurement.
{"series": "Ordered monolayers: R = benzyl; bare Ta(110); 4.35 molecules per nm²", "what_changes": "the head", "about": "These values are gathered from the members' own records, and the series may have further members that aren't given here. A pair of members is compared in the methods that have both. The methods disagree on it if two put it in opposite orders, each by more than any stated margin, and it's otherwise too close to tell if one is within that margin. Signs are counted likewise. A percentage is null where the mean size is within the margin. Agreement between methods doesn't show that they're right.", "quantities": [{"quantity": "the energy of the equation, per molecule, in eV", "methods_and_checks": ["Plane-wave PAW DFT in VASP 6.6.1, at 0 K with no vibrations. rev-vdW-DF2 relaxed the structures, and r²SCAN+rVV10, optB88-vdW and BEEF-vdW are single points on those. These calculations missed our marks against measured monolayers, as their changes of work function are off by 69 to 87%, mostly too negative, and their energies are unchecked. A second, harder search of 55 random layers found a packing over 0.1 eV lower for 3 of them, by up to 0.3 eV (16%). It moved their changes of work function, which depend strongly on the packing, by about 0.14 eV (12%) on average, and by up to 1.6 eV."], "members": [{"member": "R–COOH → RCOO* + ½ H₂", "note": "A carboxylate has bent over, and binds through its carbon too, with two single C–O bonds. Its dipole is unlike the upright form's.", "rev-vdW-DF2": -3.63, "r²SCAN+rVV10": -4.07, "optB88-vdW": -3.79, "BEEF-vdW": -2.98}, {"member": "R–PO(OH)₂ → RPO₃H* + ½ H₂", "rev-vdW-DF2": -3.41, "r²SCAN+rVV10": -3.69, "optB88-vdW": -3.7, "BEEF-vdW": -2.82}, {"member": "R–SH → RS* + ½ H₂", "note": "Another packing fell 0.29 eV a molecule lower in rev-vdW-DF2, as its S–C bond parted, so this layer may not last.", "rev-vdW-DF2": -3.07, "r²SCAN+rVV10": -3.37, "optB88-vdW": -3.15, "BEEF-vdW": -2.58}], "agreement": {"margin": 0.1, "all methods": {"on_each_member's_sign": {"agree": 3, "disagree": 0}, "on_each_pair's_order": {"agree": 2, "disagree": 0, "too_close_to_tell": 1}}, "r²SCAN+rVV10 against rev-vdW-DF2": {"on_each_member's_sign": {"agree": 3, "disagree": 0}, "on_each_pair's_order": {"agree": 3, "disagree": 0}, "mean_difference": -0.34, "mean_absolute_difference_as_percent_of_the_mean_size": 10.1, "mean_absolute_difference_in_changes_between_members_as_percent_of_their_mean_size": 28.6}, "optB88-vdW against rev-vdW-DF2": {"on_each_member's_sign": {"agree": 3, "disagree": 0}, "on_each_pair's_order": {"agree": 2, "disagree": 0, "too_close_to_tell": 1}, "mean_difference": -0.177, "mean_absolute_difference_as_percent_of_the_mean_size": 5.2, "mean_absolute_difference_in_changes_between_members_as_percent_of_their_mean_size": 37.5}, "BEEF-vdW against rev-vdW-DF2": {"on_each_member's_sign": {"agree": 3, "disagree": 0}, "on_each_pair's_order": {"agree": 3, "disagree": 0}, "mean_difference": 0.577, "mean_absolute_difference_as_percent_of_the_mean_size": 17.1, "mean_absolute_difference_in_changes_between_members_as_percent_of_their_mean_size": 28.6}}}, {"quantity": "the change of work function, in eV", "methods_and_checks": ["Plane-wave PAW DFT in VASP 6.6.1, at 0 K with no vibrations. rev-vdW-DF2 relaxed the structures, and r²SCAN+rVV10, optB88-vdW and BEEF-vdW are single points on those. These calculations missed our marks against measured monolayers, as their changes of work function are off by 69 to 87%, mostly too negative, and their energies are unchecked. A second, harder search of 55 random layers found a packing over 0.1 eV lower for 3 of them, by up to 0.3 eV (16%). It moved their changes of work function, which depend strongly on the packing, by about 0.14 eV (12%) on average, and by up to 1.6 eV."], "members": [{"member": "R–COOH → RCOO* + ½ H₂", "note": "A carboxylate has bent over, and binds through its carbon too, with two single C–O bonds. Its dipole is unlike the upright form's.", "rev-vdW-DF2": -1.4, "r²SCAN+rVV10": -1.57, "optB88-vdW": -1.32, "BEEF-vdW": -1.3}, {"member": "R–PO(OH)₂ → RPO₃H* + ½ H₂", "rev-vdW-DF2": -2.39, "r²SCAN+rVV10": -2.57, "optB88-vdW": -2.37, "BEEF-vdW": -2.33}, {"member": "R–SH → RS* + ½ H₂", "note": "Another packing fell 0.29 eV a molecule lower in rev-vdW-DF2, as its S–C bond parted, so this layer may not last.", "rev-vdW-DF2": -1.89, "r²SCAN+rVV10": -2.07, "optB88-vdW": -1.86, "BEEF-vdW": -1.81}], "agreement": {"margin": 0.3, "all methods": {"on_each_member's_sign": {"agree": 3, "disagree": 0}, "on_each_pair's_order": {"agree": 3, "disagree": 0}}, "r²SCAN+rVV10 against rev-vdW-DF2": {"on_each_member's_sign": {"agree": 3, "disagree": 0}, "on_each_pair's_order": {"agree": 3, "disagree": 0}, "mean_difference": -0.177, "mean_absolute_difference_as_percent_of_the_mean_size": 9.3, "mean_absolute_difference_in_changes_between_members_as_percent_of_their_mean_size": 1.0}, "optB88-vdW against rev-vdW-DF2": {"on_each_member's_sign": {"agree": 3, "disagree": 0}, "on_each_pair's_order": {"agree": 3, "disagree": 0}, "mean_difference": 0.0433, "mean_absolute_difference_as_percent_of_the_mean_size": 2.3, "mean_absolute_difference_in_changes_between_members_as_percent_of_their_mean_size": 6.1}, "BEEF-vdW against rev-vdW-DF2": {"on_each_member's_sign": {"agree": 3, "disagree": 0}, "on_each_pair's_order": {"agree": 3, "disagree": 0}, "mean_difference": 0.08, "mean_absolute_difference_as_percent_of_the_mean_size": 4.2, "mean_absolute_difference_in_changes_between_members_as_percent_of_their_mean_size": 4.0}}}]}